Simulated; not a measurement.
{"formula": "Sc3AuSi3", "space_group": "Pnma", "property": "orbital make-up of the electronic states", "method": {"name": "r²SCAN, with Löwdin's projections of the states", "program": "our DFT code", "known_error": "In our tests on 61 crystals, our DFT code and VASP agreed within 0.05 eV on a centre and 1 point on a share nine times in ten, but another choice of orbitals often changes a share by 10 to 60% of itself, and typically moves a centre by 0.1 eV, or by 0.3 for an early metal's d and 0.7 for a metal's p."}, "notes": ["Our DFT code projects the states on free atoms' orbitals, made orthogonal by Löwdin's method, and our own script averages over energy, so counts and shares are approximate.", "A shell's centre is the mean energy of the middle 80% of its filled states, over all its element's atoms, and its marks are the means around their 10% and 90% points. Its count includes its share of the bonds, so a formally empty shell has one too.", "Energies are from the Fermi level, and states are counted down to −12 eV, or −17 for Sc 3d and Si 3p. A shell may have gaps between its marks, so its centre is a mean and needn't be a level. Weight in a distant band can pull a mark far out, and the centre too.", "Densities of states are of both spins, and are converged to about 5%, except beside narrow peaks and in dips. Those at the Fermi level are averaged over about 0.1 eV, so beside a steep edge they take in its tail.", "The rest of the states lies in shells that aren't named, such as most elements' outer s, or in no orbital, as between the atoms. Most metals' empty p shells aren't projected on, so their neighbours' counts and shares take in part of that weight.", "The d shell of Sc is wide enough to take in part of the neighbours' states, so its weight in the filled states and at the Fermi level can be too high.", "These states are calculated without spin–orbit coupling, which would split Au 5d."], "structure": {"cell": {"a": 11.773, "b": 4.043, "c": 10.397}, "sites": [["Sc", "4c", 0.0222, 0.25, 0.1264], ["Sc", "4c", 0.0983, 0.25, 0.4214], ["Sc", "4c", 0.3013, 0.25, 0.1605], ["Au", "4c", 0.1784, 0.25, 0.8856], ["Si", "4c", 0.04, 0.25, 0.6799], ["Si", "4c", 0.3276, 0.25, 0.5236], ["Si", "4c", 0.3483, 0.25, 0.7476]], "relaxed_in": "r²SCAN", "starting_structure": "a guess, made by putting other elements into another crystal's structure, and relaxing or resizing it with learned potentials"}, "values": {"filled_shells": {"Sc 3d": {"electrons_per_atom": 2.0, "centre_eV": -2.11, "lower_mark_eV": -6.6, "upper_mark_eV": -0.3}, "Au 5d": {"electrons_per_atom": 9.5, "centre_eV": -6.1, "lower_mark_eV": -7.2, "upper_mark_eV": -4.2}, "Si 3p": {"electrons_per_atom": 3.2, "centre_eV": -3.68, "lower_mark_eV": -7.5, "upper_mark_eV": -1.4}}, "states_at_the_fermi_level_per_eV_per_atom": 0.29, "mean_states_per_eV_per_atom_in_ranges_from_the_fermi_level": {"−1.5 to 0 eV": 0.39, "−0.3 to 0 eV": 0.38, "0 to 0.3 eV": 0.41, "0 to 1.5 eV": 0.54}, "shares_at_the_fermi_level_percent": {"Sc 3d": 75, "Si 3p": 13, "Au 5d": 2, "the rest": 10}, "states_at_the_fermi_level_per_eV_per_atom_of_its_element": {"Sc 3d": 0.51, "Au 5d": 0.05, "Si 3p": 0.085}}, "ground_state": {"method": "r²SCAN", "program": "our DFT code", "energy_above_hull_meV_per_atom": 5, "magnetic_order": "none"}, "notes_on_the_results": {"notes": ["Within 1.5 eV of the Fermi level the density of states, per eV and atom and averaged over about 0.1 eV, is highest (0.74) at +1.00 eV. Within 1.5 eV of the Fermi level it is lowest (0.29) at the Fermi level."]}, "run_times": {"this_property": ["Our DFT code, r²SCAN single point with density of states (28 atoms, 108 k-points, 672-point k-mesh for the density of states): 2.5 min on 16 vCPUs (Intel Xeon)."]}}